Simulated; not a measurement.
{"formula": "Sr6Pt(CN2)2N3", "space_group": "P2_12_12", "property": "band gap", "method": {"name": "HSE06, without phonons or spin–orbit coupling", "program": "dft", "known_error": "We have no test on such magnets, and in our tests on 44 magnetic insulators of 3d metals HSE06 missed the measured gap by 0.7 eV on average."}, "notes": ["Whether the gap is direct is judged in the zone of the magnetic cell, which is twice as large as the crystal's primitive cell and folds its bands.", "Spin–orbit coupling, which is left out, may change this gap.", "The remaining notes are on the crystal's structure and ground state.", "r²SCAN can choose the wrong magnetic order, or give one to a crystal that really has none."], "caution": "Some of these results are doubtful; see the notes after them.", "structure": {"cell": {"a": 9.993, "b": 14.636, "c": 3.845}, "sites": [["Sr", "4c", 0.0684, 0.3893, 0.4468], ["Sr", "4c", 0.1, 0.8344, -0.0082], ["Sr", "4c", 0.2439, 0.556, 0.9468], ["Pt", "2a", 0, 0, 0.5201], ["C", "4c", 0.2254, 0.2183, 0.6763], ["N", "2b", 0, 0.5, 0.9404], ["N", "4c", 0.1304, 0.2442, 0.8541], ["N", "4c", 0.1717, 0.6931, 0.4735], ["N", "4c", 0.1818, 0.9413, 0.5246]], "relaxed_in": "r²SCAN", "starting_structure": "a guess, made by putting other elements into another crystal's structure, and relaxing or resizing it with learned potentials"}, "values": {"band_gap_eV": 1.05, "gap_type": "indirect", "least_direct_gap_eV": 1.11, "band_gap_with_spin_orbit_eV": null, "sizes_of_the_largest_moments_within_atomic_spheres_μB": {"Pt": 0.32, "N": 0.24}}, "ground_state": {"method": "r²SCAN", "program": "dft", "energy_above_hull_meV_per_atom": 0, "band_gap_eV": 0.18, "band_gap_with_spin_orbit_eV": 0.15, "magnetic_order": "antiferromagnetic", "kind_of_order_is_decided_in_this_method": false}, "notes_on_the_results": {"notes": ["HSE06 can hold up moments and open a false gap in a compound of a 4d or 5d metal that is really a metal, as many ruthenates and molybdates are.", "HSE06 with spin–orbit coupling isn't set up here for magnets. The change that the coupling makes in r²SCAN would leave a gap of 1.02 eV, but what it does to this partly filled shell there needn't hold in HSE06.", "The remaining notes are on the crystal's structure and ground state.", "The magnetic order is undecided, since the lowest states are too close to rank with confidence.", "In its magnetic order, a distortion shifts atoms by up to 0.02 Å, which is averaged out in the structure that is given.", "The ground state's band edges weren't searched for again with spin–orbit coupling, so its gap with that may be too wide."]}, "run_times": {"this_property": ["HSE06 single point with band energies, 2 runs (64 atoms, 6 k-points, spin-polarised): 6.1 min (bands at 3 k-points) and 6.7 min (bands at 5 k-points) on 32 vCPUs (AMD EPYC)."]}}